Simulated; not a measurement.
{"material": "P6₃mc InN(11-20) on P6₃/mmc WS₂(0001)", "family": "junctions of semiconductors and insulators", "design": {"substrate": "WS2", "film": "InN", "fit": 1}, "method": "One abrupt interface between two stoichiometric slabs in vacuum, at 0 K, with the film strained to the substrate. Indices are on the axes of each space group's standard setting. Each crystal was relaxed beforehand in r²SCAN+rVV10 in VASP. The learned potential PET-MAD ranked its faces and endings, and with D3 chose the arrangement, and but for magnetic metals and some other magnets set the film's thinning and inner displacements and each slab's far face, which DFT holds as they are. r²SCAN+rVV10 in our DFT code (PAW, 480 eV, dipole correction) relaxed up to 6 Å on each side of the interface, and the same atoms of each slab alone, for up to three pairs of endings. The values are those of the pair with the highest work of separation less the cost of its two cuts, which is the potential's less what the bare slabs gain in DFT. Band edges are those of the unstrained bulk crystals in HSE06, plus any spin–orbit shift from r²SCAN in VASP, lined up by the atoms' potentials in each slab's middle, and followed to the interface along any field there.", "check_against_measurements": {"summary": "The valence offsets were compared with published measurements on 103 pairs, whatever face was measured, and the conduction offsets on 40, many of them derived from measured gaps. They were 0.91 and 0.93 eV off (root mean square). Half of the valence offsets were within 0.38 eV, but 19 missed by over 1 eV, and the worst by 3.9 eV. Sorted afterwards, those with a face that is said to be made neutral by a partly filled plane, or with a warning of a field, did no better than predicting no change, and those with a gap of over 6 eV were about 1.2 eV off. The work and the dipole are unchecked. About a fifth of the library was added after this comparison: most of its magnets, ordered alloys and semimetals, every crystal of over 24 atoms, and those with Pr, Nd or a noble gas.", "properties": {"valence offset": {"bar": "missed, with a mean error in a change of 0.92 eV, against a bar of 0.35 and 1.76 for predicting no change", "least_change_taken_as_resolved": "0.95 eV"}, "conduction offset": {"bar": "missed, with a mean error in a change of 0.70 eV, against a bar of 0.35 and 1.42 for predicting no change", "least_change_taken_as_resolved": "0.95 eV"}}}, "warnings": ["Nothing tests how far the two crystals would react in time, or whether this interface could be grown. Other faces, endings or oxygen contents can give very different values."], "caution": "Some of these results are doubtful; see the notes after them.", "substrate": {"formula": "WS2", "space_group": "P6_3/mmc", "lattice_lengths_A": [3.167, 3.167, 12.419], "face": "(0001)", "cells_in_the_ending": 1, "outer_planes_before_relaxing": "S, W at 1.6 Å", "on_the_relaxed_bare_face": "each element's outermost atom lies at a depth of 0.0 Å for S and 1.6 Å for W", "hse06_gap_eV": 1.5, "r2scan_rvv10_gap_without_spin_orbit_coupling_eV": 1.11, "spin_orbit_coupling_included": true, "bare_ionisation_energy_eV": 5.46, "bare_electron_affinity_eV": 3.95}, "film": {"formula": "InN", "space_group": "P6_3mc", "lattice_lengths_A": [3.54, 3.54, 5.723], "face": "(11-20)", "cells_in_the_ending": 1, "outer_planes_before_relaxing": "In₂N₂, In₂N₂ at 1.8 Å", "on_the_relaxed_bare_face": "each element's outermost atom lies at a depth of 0.0 Å for N and 0.2 Å for In", "note": "The lattice lengths are the unstrained crystal's, and the bare levels the strained film's.", "hse06_gap_eV": 0.68, "r2scan_rvv10_gap_without_spin_orbit_coupling_eV": 0.04, "spin_orbit_coupling_included": true, "bare_ionisation_energy_eV": 5.94, "bare_electron_affinity_eV": 5.26}, "fit": "1 cell of InN(11-20) on 4 of WS₂(0001), with [0001] along [1-100], in 34.8 Å² and 100 atoms; the film is strained by +3.3% and −4.1% in the plane and +0.3% along its normal", "values": {"valence_offset_eV": -0.05, "conduction_offset_eV": -0.87, "work_of_separation_J_per_m2": 0.45, "shortest_distance_across_A": 2.95, "interface_dipole_eV": 0.44, "alignment": "between types I and II, as the two valence edges are nearly level"}, "standard_errors": {}, "definitions": {"valence_offset_eV": "The film's valence edge less the substrate's.", "conduction_offset_eV": "The film's conduction edge less the substrate's.", "work_of_separation_J_per_m2": "The energy to part the interface into two relaxed slabs, with the film still strained.", "shortest_distance_across_A": "The shortest distance between an atom of the substrate and one of the film.", "interface_dipole_eV": "How far joining raises the film's levels against the substrate's, from where a common vacuum level puts them."}, "search": ["the learned potential PET-MAD, with D3's dispersion, relaxed 32 placings, and has a work of separation of 0.53 J/m² for this one", "WS₂ ends, before relaxing and in one cell of its face, in S, W at 1.6 Å", "InN ends, before relaxing and in one cell of its face, in In₂N₂, In₂N₂ at 1.8 Å"], "other_endings": [], "bonding": "shortest distance across 2.95 Å (In–S, the film's atom first); contacts within 1.17 times their covalent radii and 0.7 Å of both atoms' shortest: none", "structure": {"cell_A": [[0.0, 5.486, 0.0], [-6.335, 0.0, 0.0], [0.0, 0.0, 60.48]], "symbols": "S W S S W S S W S S W S S W S S W S S W S S W S S W S S W S S W S S W S S W S S W S S W S S W S In In N N In In N N In In N N In In N N In In N N In In N N In In N N In In N N In In N N In In N N In In N N In In N N In In N N", "substrate_atoms": 48, "positions_from_the_learned_potential_A": [[-1.58, 0.91, 7.39], [-3.17, 1.83, 8.95], [-1.58, 0.91, 10.51], [-3.17, 1.83, 13.57], [-1.58, 0.91, 15.13], [-3.17, 1.83, 16.69], [-1.58, 0.91, 19.78], [-3.17, 1.83, 21.34], [-1.58, 0.91, 22.9], [-3.18, 1.82, 25.94], [-1.59, 0.91, 27.51], [-3.16, 1.83, 29.08], [-3.17, 3.66, 7.39], [-4.75, 4.57, 8.95], [-3.17, 3.66, 10.51], [-4.75, 4.57, 13.57], [-3.17, 3.66, 15.13], [-4.75, 4.57, 16.69], [-3.17, 3.66, 19.78], [-4.75, 4.57, 21.34], [-3.17, 3.66, 22.9], [-4.76, 4.57, 25.96], [-3.16, 3.65, 27.51], [-4.73, 4.57, 29.07], [-4.75, 0.91, 7.39], [-0.0, 1.83, 8.95], [-4.75, 0.91, 10.51], [-6.33, 1.83, 13.57], [-4.75, 0.91, 15.13], [-6.33, 1.83, 16.69], [-4.75, 0.91, 19.78], [-6.33, 1.83, 21.34], [-4.75, 0.91, 22.9], [-0.0, 1.83, 25.96], [-4.75, 0.92, 27.53], [-0.03, 1.83, 29.07], [-6.33, 3.66, 7.39], [-1.58, 4.57, 8.95], [-6.33, 3.66, 10.51], [-1.58, 4.57, 13.57], [-0.0, 3.66, 15.13], [-1.58, 4.57, 16.69], [-0.0, 3.66, 19.78], [-1.58, 4.57, 21.34], [-0.0, 3.66, 22.9], [-1.58, 4.57, 25.95], [-0.01, 3.66, 27.53], [-1.6, 4.57, 29.08], [-4.7, 4.24, 52.84], [-0.07, 1.49, 52.83], [-4.47, 2.2, 53.09], [-0.3, 4.94, 53.09], [-1.36, 4.35, 51.33], [-3.41, 1.61, 51.33], [-1.35, 2.2, 51.28], [-3.42, 4.95, 51.28], [-4.51, 4.35, 49.49], [-0.25, 1.61, 49.49], [-4.51, 2.19, 49.53], [-0.26, 4.94, 49.52], [-1.34, 4.36, 47.74], [-3.43, 1.62, 47.74], [-1.34, 2.2, 47.74], [-3.42, 4.95, 47.74], [-4.51, 4.36, 45.97], [-0.26, 1.62, 45.97], [-4.51, 2.2, 45.97], [-0.26, 4.95, 45.97], [-1.34, 4.36, 44.19], [-3.43, 1.62, 44.19], [-1.34, 2.2, 44.19], [-3.42, 4.95, 44.19], [-4.51, 4.36, 42.42], [-0.26, 1.62, 42.42], [-4.51, 2.2, 42.42], [-0.26, 4.95, 42.42], [-1.34, 4.36, 40.64], [-3.43, 1.62, 40.64], [-1.34, 2.2, 40.64], [-3.42, 4.95, 40.64], [-4.51, 4.36, 38.87], [-0.26, 1.62, 38.87], [-4.51, 2.2, 38.87], [-0.26, 4.95, 38.87], [-1.34, 4.36, 37.09], [-3.43, 1.62, 37.09], [-1.34, 2.2, 37.09], [-3.42, 4.95, 37.09], [-4.51, 4.36, 35.34], [-0.25, 1.61, 35.34], [-4.51, 2.2, 35.33], [-0.26, 4.94, 35.33], [-1.35, 4.37, 33.52], [-3.41, 1.62, 33.52], [-1.35, 2.21, 33.55], [-3.42, 4.96, 33.56], [-4.65, 4.28, 31.94], [-0.11, 1.54, 31.94], [-4.48, 2.22, 31.81], [-0.28, 4.97, 31.81]], "relaxed_positions_A": [[-1.58, 0.91, 7.39], [-3.17, 1.83, 8.95], [-1.58, 0.91, 10.51], [-3.17, 1.83, 13.57], [-1.58, 0.91, 15.13], [-3.17, 1.83, 16.69], [-1.58, 0.91, 19.78], [-3.17, 1.83, 21.34], [-1.58, 0.91, 22.9], [-3.17, 1.81, 25.95], [-1.6, 0.89, 27.52], [-3.16, 1.82, 29.1], [-3.17, 3.66, 7.39], [-4.75, 4.57, 8.95], [-3.17, 3.66, 10.51], [-4.75, 4.57, 13.57], [-3.17, 3.66, 15.13], [-4.75, 4.57, 16.69], [-3.17, 3.66, 19.78], [-4.75, 4.57, 21.34], [-3.17, 3.66, 22.9], [-4.76, 4.56, 25.97], [-3.16, 3.64, 27.52], [-4.74, 4.56, 29.08], [-4.75, 0.91, 7.39], [-0.0, 1.83, 8.95], [-4.75, 0.91, 10.51], [-6.33, 1.83, 13.57], [-4.75, 0.91, 15.13], [-6.33, 1.83, 16.69], [-4.75, 0.91, 19.78], [-6.33, 1.83, 21.34], [-4.75, 0.91, 22.9], [-0.0, 1.82, 25.97], [-4.75, 0.91, 27.54], [-0.02, 1.82, 29.08], [-6.33, 3.66, 7.39], [-1.58, 4.57, 8.95], [-6.33, 3.66, 10.51], [-1.58, 4.57, 13.57], [0.0, 3.66, 15.13], [-1.58, 4.57, 16.69], [0.0, 3.66, 19.78], [-1.58, 4.57, 21.34], [0.0, 3.66, 22.9], [-1.58, 4.56, 25.95], [-0.01, 3.65, 27.54], [-1.6, 4.56, 29.1], [-4.69, 4.25, 52.89], [-0.07, 1.51, 52.89], [-4.47, 2.22, 53.14], [-0.3, 4.96, 53.14], [-1.35, 4.37, 51.38], [-3.41, 1.63, 51.38], [-1.34, 2.22, 51.33], [-3.42, 4.96, 51.33], [-4.51, 4.37, 49.54], [-0.25, 1.62, 49.54], [-4.5, 2.21, 49.58], [-0.26, 4.95, 49.58], [-1.34, 4.38, 47.8], [-3.43, 1.63, 47.8], [-1.34, 2.22, 47.8], [-3.42, 4.96, 47.8], [-4.5, 4.38, 46.02], [-0.26, 1.63, 46.02], [-4.51, 2.22, 46.02], [-0.25, 4.96, 46.02], [-1.34, 4.38, 44.25], [-3.43, 1.63, 44.25], [-1.34, 2.22, 44.25], [-3.42, 4.96, 44.25], [-4.5, 4.38, 42.47], [-0.26, 1.63, 42.47], [-4.51, 2.22, 42.47], [-0.25, 4.96, 42.47], [-1.34, 4.38, 40.7], [-3.43, 1.63, 40.7], [-1.34, 2.22, 40.7], [-3.42, 4.96, 40.7], [-4.5, 4.38, 38.92], [-0.26, 1.63, 38.92], [-4.51, 2.22, 38.92], [-0.25, 4.96, 38.92], [-1.34, 4.38, 37.15], [-3.43, 1.63, 37.15], [-1.34, 2.22, 37.15], [-3.42, 4.96, 37.15], [-4.51, 4.37, 35.39], [-0.25, 1.63, 35.39], [-4.5, 2.22, 35.37], [-0.26, 4.96, 35.38], [-1.35, 4.38, 33.57], [-3.41, 1.64, 33.57], [-1.35, 2.23, 33.61], [-3.41, 4.97, 33.61], [-4.65, 4.29, 32.01], [-0.11, 1.54, 32.01], [-4.48, 2.23, 31.83], [-0.29, 4.97, 31.83]], "largest_force_eV_per_A": 0.018}, "notes_on_the_results": {"warnings": ["r²SCAN all but closes InN's gap, so its edges are less sure."]}, "run_times": ["structure search with the learned potential PET-MAD and D3 (100 atoms): 176 s on 16 vCPUs (AMD EPYC).", "r²SCAN+rVV10 potentials and edges of a bulk crystal in our DFT code, 2 runs (4 to 6 atoms): 4 to 7 s each on 16 vCPUs (AMD EPYC).", "HSE06 band edges of a bulk crystal in our DFT code, 2 runs (4 to 6 atoms): 6 to 10 s each on 16 vCPUs (AMD EPYC).", "r²SCAN+rVV10 relaxation of a slab in our DFT code, 3 runs (48 to 100 atoms): 25 to 287 s each on 16 vCPUs (AMD EPYC).", "r²SCAN+rVV10 single point of a slab in our DFT code, 3 runs (48 to 100 atoms): 17 to 99 s each on 16 vCPUs (AMD EPYC)."]}